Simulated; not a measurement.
{"formula": "Rb2Hf6O13", "space_group": "C2/m", "property": "orbital make-up of the electronic states", "method": {"name": "r²SCAN, with Löwdin's projections of the states", "program": "our DFT code", "known_error": "In our tests on 61 crystals, our DFT code and VASP agreed within 0.05 eV on a centre and 1 point on a share nine times in ten, but another choice of orbitals often changes a share by 10 to 60% of itself, and typically moves a centre by 0.1 eV, or by 0.3 for an early metal's d and 0.7 for a metal's p."}, "notes": ["Our DFT code projects the states on free atoms' orbitals, made orthogonal by Löwdin's method, and our own script averages over energy, so counts and shares are approximate.", "A shell's centre is the mean energy of the middle 80% of its filled states, over all its element's atoms, and its marks are the means around their 10% and 90% points. Its count includes its share of the bonds, so a formally empty shell has one too.", "What a shell has below the lowest energy that is counted, as in the 2s bands of N, O and F, is left out, so its count can be short.", "Energies are from the valence-band top, and states are counted down to −12 eV, or −17 for Rb 4p. A shell may have gaps between its marks, so its centre is a mean and needn't be a level. Weight in a distant band can pull a mark far out, and the centre too.", "The shares of the highest filled and the lowest empty state are means over any states that are degenerate with them. Those within 0.3 eV can differ, since a flatter band nearby can outweigh that state.", "These states are calculated without spin–orbit coupling, which would split Hf 5d and Rb 4p.", "The remaining notes are on the crystal's structure and ground state.", "The gap in r²SCAN is typically 20 to 30% too narrow, by our tests."], "caution": "Some of these results are doubtful; see the notes after them.", "values": {"filled_shells": {"Rb 4p": {"electrons_per_atom": 6.0, "centre_eV": -8.54, "lower_mark_eV": -8.6, "upper_mark_eV": -8.3}, "Hf 5d": {"electrons_per_atom": 1.7, "centre_eV": -2.75, "lower_mark_eV": -4.2, "upper_mark_eV": -1.0}, "O 2p": {"electrons_per_atom": 5.0, "centre_eV": -1.85, "lower_mark_eV": -3.9, "upper_mark_eV": -0.4}}, "shares_within_0.3_eV_of_the_valence_band_top_percent": {"O 2p": 94, "Hf 5d": 3, "the rest": 2}, "shares_within_0.3_eV_of_the_conduction_band_bottom_percent": {"Hf 5d": 36, "O 2p": 5, "the rest": 59}, "shares_of_the_highest_filled_state_percent": {"O 2p": 94, "Hf 5d": 4, "the rest": 2}, "shares_of_the_lowest_empty_state_percent": {"Hf 5d": 14, "O 2p": 2, "the rest": 84}}, "structure": {"cell": {"a": 16.953, "b": 3.996, "c": 9.759, "beta": 99.25}, "sites": [["Rb", "4i", 0.4562, 0, 0.252], ["Hf", "4i", 0.1129, 0, 0.0934], ["Hf", "4i", 0.1714, 0, 0.4349], ["Hf", "4i", 0.2322, 0, 0.7773], ["O", "2a", 0, 0, 0], ["O", "4i", 0.0784, 0, 0.2903], ["O", "4i", 0.1382, 0, 0.6188], ["O", "4i", 0.165, 0, 0.9182], ["O", "4i", 0.2363, 0, 0.2436], ["O", "4i", 0.2934, 0, 0.5724], ["O", "4i", 0.3548, 0, 0.8823]], "relaxed_in": "r²SCAN", "starting_structure": "a guess, made by putting other elements into another crystal's structure, and relaxing or resizing it with learned potentials"}, "ground_state": {"method": "r²SCAN", "program": "our DFT code", "energy_above_hull_meV_per_atom": 11, "magnetic_order": "none"}, "notes_on_the_results": {"notes": ["The highest energy at which Rb 4p holds most of the states is −8.24 eV, and the next band begins 3.50 eV above that.", "The rest of the states lies in shells that aren't named, such as most elements' outer s, or in no orbital, as between the atoms. At the conduction-band bottom it is so large that the named shells are a poor description. Most metals' empty p shells aren't projected on, so their neighbours' counts and shares take in part of that weight."]}, "run_times": {"this_property": ["Our DFT code, r²SCAN single point with density of states (21 atoms, 147 k-points, 1,176-point k-mesh for the density of states): 2.6 min on 16 vCPUs (Intel Xeon)."]}}